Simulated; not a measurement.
{"formula": "Fr2Co3S4", "space_group": "Ibam", "property": "magnetic ground state among collinear orders", "method": {"name": "r²SCAN+rVV10", "program": "dft", "known_error": "On insulators without a U in our tests, it told rightly whether a magnet has a net moment or is an antiferromagnet in 124 of 135, missed measured ordered moments by 0.4 μB on average, and gave an order to 9 of 22 that really have none."}, "notes": ["The moments are spins alone, and a site's is that within a sphere whose radius is about 0.4 of its atom's shortest bond.", "A label such as Co1 counts that element's sites, in the structure's order.", "The values with spin–orbit coupling rest on a further run, with no atom moved and the spins started along c. All the others leave it out.", "Nearly all the compounds of Fr from which the hull is built are copies of like elements' compounds, so a missing competing phase is likelier than usual.", "r²SCAN's large moments can open a gap in a chalcogenide or pnictide of Fe, Co or Ni that is really a metal, as FeSe is, though a real gap may also be over twice as wide."], "caution": "Some of these results are doubtful; see the notes after them.", "values": {"magnetic_order": "antiferromagnetic", "kind_of_order_is_decided_in_this_method": true, "net_moment_μB_per_formula_unit": 0.0, "site_moments_μB": {"Co1": [2.25, -2.25], "Co2": [2.16, -2.16], "S": [0.04, -0.04]}, "with_spin_orbit": {"sizes_of_spin_moments_μB": {"Co": 2.19}}, "without_it_on_the_same_k_points": {"sizes_of_spin_moments_μB": {"Co": 2.19}}, "list_of_orders": [{"order": "the ground state's order (spins opposed in all of the Co2–Co2 pairs at 2.85 Å, all of the Co1–Co2 pairs at 3.03 Å and all of the Co1–Co1 pairs at 7.01 Å)", "energy_meV_per_magnetic_atom": -140}, {"order": "spins opposed in all of the Co2–Co2 pairs at 2.85 Å, all of the Co1–Co2 pairs at 3.03 Å and none of the Co1–Co1 pairs at 7.01 Å", "energy_meV_per_magnetic_atom": -139}, {"order": "spins opposed in all of the Co2–Co2 pairs at 2.85 Å, half of the Co1–Co2 pairs at 3.03 Å and none of the Co1–Co1 pairs at 7.01 Å", "energy_meV_per_magnetic_atom": -136}, {"order": "parallel spins", "energy_meV_per_magnetic_atom": 0}]}, "structure": {"cell": {"a": 5.676, "b": 11.241, "c": 13.944}, "sites": [["Fr", "8j", 0.2371, 0.3785, 0], ["Co", "4a", 0, 0, 0.25], ["Co", "8g", 0, 0.2653, 0.25], ["S", "16k", 0.2242, 0.1327, 0.163]], "relaxed_in": "r²SCAN+rVV10", "starting_structure": "a guess, made by putting other elements into another crystal's structure, with its cell estimated from like compounds, by learned potentials and a fit to DFT's volumes"}, "ground_state": {"method": "r²SCAN+rVV10", "program": "dft", "energy_above_hull_meV_per_atom": 0}, "notes_on_the_results": {"notes": ["By their coarse meshes of k-points, the list's energies can be several meV off.", "Spins are opposed in all of the Co2–Co2 pairs at 2.86 Å and in all of the Co1–Co2 pairs at 2.98 Å.", "This is the lowest state found from 25 collinear starts. The list's distances and energies, per Co, are from rougher runs with fewer k-points, on the structure relaxed from parallel spins. With the two compared states relaxed and with the full k-points, this state lies 153 meV per Co below parallel spins. The list leaves out further states, from −135 up.", "By our own fit to the orders' energies, the couplings compete. So a non-collinear order, which this search leaves out, is likely to be lower."]}}